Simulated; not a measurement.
{"formula": "Gd2Pt4ZnSi3", "space_group": "P-4m2", "property": "magnetic ground state among collinear orders", "method": {"name": "r²SCAN", "program": "dft", "known_error": "On compounds whose moments are Gd's in our tests, it told rightly whether a magnet has a net moment or is an antiferromagnet in 74 of 88, and gave a net moment to 14 of the 68 antiferromagnets. Its competing phases and elements may have used any of our builds. Put on one zero, their energies agreed within 0.13 meV per atom in nine of ten, but about one magnetic run in fifty ended in another state."}, "notes": ["The moments are spins alone, and a site's is that within a sphere whose radius is about 0.4 of its atom's shortest bond.", "The values with spin–orbit coupling rest on a further run, with no atom moved and the spins started along c. All the others leave it out.", "r²SCAN can choose the wrong magnetic order in a metal."], "caution": "Some of these results are doubtful; see the notes after them.", "values": {"magnetic_order": "antiferromagnetic", "kind_of_order_is_decided_in_this_method": true, "net_moment_μB_per_formula_unit": 0.0, "site_moments_μB": {"Gd": [7.1, -7.1]}, "with_spin_orbit": {"sizes_of_spin_moments_μB": {"Gd": 7.07}}, "without_it_on_the_same_k_points": {"sizes_of_spin_moments_μB": {"Gd": 7.1}}, "list_of_orders": [{"order": "the ground state's order (spins opposed in all of the Gd–Gd pairs at 4.20 Å, half at 5.73 Å and half at 5.86 Å)", "energy_meV_per_magnetic_atom": -5.6}, {"order": "spins opposed in none of the Gd–Gd pairs at 4.20 Å, none at 5.73 Å and all at 5.86 Å", "energy_meV_per_magnetic_atom": -3.4}, {"order": "spins opposed in half of the Gd–Gd pairs at 4.20 Å, half at 5.73 Å and half at 5.86 Å", "energy_meV_per_magnetic_atom": -2.8}, {"order": "spins opposed in none of the Gd–Gd pairs at 4.20 Å, all at 5.73 Å and all at 5.86 Å", "energy_meV_per_magnetic_atom": -1.4}, {"order": "parallel spins", "energy_meV_per_magnetic_atom": 0}]}, "structure": {"cell": {"a": 4.193, "c": 9.978}, "sites": [["Gd", "2g", 0, 0.5, 0.254], ["Pt", "1a", 0, 0, 0], ["Pt", "1b", 0.5, 0.5, 0], ["Pt", "2g", 0, 0.5, 0.635], ["Zn", "1c", 0.5, 0.5, 0.5], ["Si", "1d", 0, 0, 0.5], ["Si", "2g", 0, 0.5, 0.87]], "relaxed_in": "r²SCAN", "starting_structure": "a guess, made by putting other elements into another crystal's structure, and relaxing or resizing it with learned potentials"}, "ground_state": {"method": "r²SCAN", "program": "dft", "energy_above_hull_meV_per_atom": 0}, "notes_on_the_results": {"notes": ["By their coarse meshes of k-points, the list's energies can be several meV off.", "Spins are opposed in all of the Gd–Gd pairs at 4.19 Å and in half at 5.74 Å. The spins form alternating (110) layers, 3.0 Å apart.", "This is the lowest state found from seven collinear starts. The list's distances and energies, per Gd, are from rougher runs with fewer k-points, on the structure relaxed from parallel spins. With the two compared states relaxed and with the full k-points, this state lies 5.5 meV per Gd below parallel spins. The list leaves out further states, from +1.8 up."]}}